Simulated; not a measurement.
{"material": "Fd-3m Si(110) on F-43m SiC(110)", "family": "junctions of semiconductors and insulators", "design": {"substrate": "SiC", "film": "Si", "fit": 1}, "method": "One abrupt interface between two stoichiometric slabs in vacuum, at 0 K, with the film strained to the substrate. Indices are on the axes of each space group's standard setting. Each crystal was relaxed beforehand in r²SCAN+rVV10 in VASP. The learned potential PET-MAD ranked its faces and endings, and with D3 chose the arrangement, and but for magnetic metals and some other magnets set the film's thinning and inner displacements and each slab's far face, which DFT holds as they are. r²SCAN+rVV10 in our DFT code (PAW, 480 eV, dipole correction) relaxed up to 6 Å on each side of the interface, and the same atoms of each slab alone, for up to three pairs of endings. The values are those of the pair with the highest work of separation less the cost of its two cuts, which is the potential's less what the bare slabs gain in DFT. Band edges are those of the unstrained bulk crystals in HSE06, plus any spin–orbit shift from r²SCAN in VASP, lined up by the atoms' potentials in each slab's middle, and followed to the interface along any field there.", "check_against_measurements": {"summary": "The valence offsets were compared with published measurements on 103 pairs, whatever face was measured, and the conduction offsets on 40, many of them derived from measured gaps. They were 0.91 and 0.93 eV off (root mean square). Half of the valence offsets were within 0.38 eV, but 19 missed by over 1 eV, and the worst by 3.9 eV. Sorted afterwards, those with a face that is said to be made neutral by a partly filled plane, or with a warning of a field, did no better than predicting no change, and those with a gap of over 6 eV were about 1.2 eV off. The work and the dipole are unchecked. About a fifth of the library was added after this comparison: most of its magnets, ordered alloys and semimetals, every crystal of over 24 atoms, and those with Pr, Nd or a noble gas.", "properties": {"valence offset": {"bar": "missed, with a mean error in a change of 0.92 eV, against a bar of 0.35 and 1.76 for predicting no change", "least_change_taken_as_resolved": "0.95 eV"}, "conduction offset": {"bar": "missed, with a mean error in a change of 0.70 eV, against a bar of 0.35 and 1.42 for predicting no change", "least_change_taken_as_resolved": "0.95 eV"}}}, "known_limit": "Our DFT code often warns that a k-mesh, which is shifted off Γ, lacks the crystal's symmetry. For 107 bulk crystals with that warning, the HSE06 gaps were within 0.1 eV of VASP's. Its effect on the slabs is untested.", "warnings": ["Nothing tests how far the two crystals would react in time, or whether this interface could be grown. Other faces, endings or oxygen contents can give very different values."], "caution": "Some of these results are doubtful; see the notes after them.", "substrate": {"formula": "SiC", "space_group": "F-43m", "lattice_lengths_A": [4.35, 4.35, 4.35], "face": "(110)", "cells_in_the_ending": 1, "outer_planes_before_relaxing": "SiC, SiC at 1.5 Å", "on_the_relaxed_bare_face": "each element's outermost atom lies at a depth of 0.0 Å for C and 0.2 Å for Si", "hse06_gap_eV": 2.22, "r2scan_rvv10_gap_without_spin_orbit_coupling_eV": 1.68, "spin_orbit_coupling_included": false, "bare_ionisation_energy_eV": 6.72, "bare_electron_affinity_eV": 4.49}, "film": {"formula": "Si", "space_group": "Fd-3m", "lattice_lengths_A": [5.431, 5.431, 5.431], "face": "(110)", "cells_in_the_ending": 1, "outer_planes_before_relaxing": "Si₂, Si₂ at 1.9 Å", "note": "The lattice lengths are the unstrained crystal's, and the bare levels the strained film's.", "hse06_gap_eV": 1.12, "r2scan_rvv10_gap_without_spin_orbit_coupling_eV": 0.72, "spin_orbit_coupling_included": false, "bare_ionisation_energy_eV": 5.46, "bare_electron_affinity_eV": 4.34}, "fit": "2 cells of Si(110) on 3 of SiC(110), with [001] along [1-1-2], in 40.1 Å² and 124 atoms; the film is strained by −1.9% and −1.9% in the plane and +1.3% along its normal", "values": {"valence_offset_eV": 1.4, "conduction_offset_eV": 0.29, "work_of_separation_J_per_m2": 3.45, "shortest_distance_across_A": 1.88, "interface_dipole_eV": 0.14, "alignment": "staggered (type II), with the lower conduction edge in SiC and the higher valence edge in Si"}, "standard_errors": {}, "definitions": {"valence_offset_eV": "The film's valence edge less the substrate's.", "conduction_offset_eV": "The film's conduction edge less the substrate's.", "work_of_separation_J_per_m2": "The energy to part the interface into two relaxed slabs, with the film still strained.", "shortest_distance_across_A": "The shortest distance between an atom of the substrate and one of the film.", "interface_dipole_eV": "How far joining raises the film's levels against the substrate's, from where a common vacuum level puts them."}, "search": ["the learned potential PET-MAD, with D3's dispersion, relaxed 32 placings, and has a work of separation of 3.30 J/m² for this one", "SiC ends, before relaxing and in one cell of its face, in SiC, SiC at 1.5 Å", "Si ends, before relaxing and in one cell of its face, in Si₂, Si₂ at 1.9 Å", "the far face of Si, away from the interface, is capped with hydrogen, which the count of atoms includes"], "other_endings": [], "bonding": "shortest distance across 1.88 Å (Si–C, the film's atom first); contacts within 1.17 times their covalent radii and 0.7 Å of both atoms' shortest: Si–C 7.5 per nm² at 1.88–1.98 Å, Si–Si 7.5 per nm² at 2.26–2.52 Å", "structure": {"cell_A": [[3.076, 4.35, 0.0], [-6.152, 4.35, 0.0], [0.0, 0.0, 56.0]], "symbols": "Si C Si C Si C Si C Si C Si C Si C Si C Si C Si C Si C Si C Si C Si C Si C Si C Si C Si C Si C Si C Si C Si C Si C Si C Si C Si C Si C Si C Si C Si C Si C Si C Si C Si C Si C Si C Si Si Si Si Si Si Si Si Si Si Si Si Si Si Si Si Si Si Si Si Si Si Si Si H H Si Si Si Si Si Si Si Si Si Si Si Si Si Si Si Si Si Si Si Si Si Si Si Si H H", "substrate_atoms": 72, "positions_from_the_learned_potential_A": [[-1.54, 6.3, 7.7], [-3.08, 5.48, 7.47], [-3.08, 4.35, 8.94], [-4.62, 3.29, 8.97], [-1.54, 6.52, 10.54], [-3.08, 5.43, 10.52], [-3.08, 4.35, 12.06], [-4.62, 3.27, 12.06], [-1.54, 6.53, 13.6], [-3.08, 5.44, 13.6], [-3.08, 4.35, 15.13], [-1.54, 7.61, 15.13], [-1.54, 6.53, 16.67], [-3.08, 5.44, 16.67], [-3.08, 4.35, 18.21], [-1.54, 7.61, 18.21], [-1.54, 6.53, 19.74], [-3.07, 5.44, 19.74], [-3.07, 4.35, 21.26], [-4.61, 3.27, 21.28], [-1.52, 6.51, 22.79], [-3.09, 5.48, 22.76], [-3.16, 4.45, 24.3], [-1.47, 7.53, 24.36], [-4.62, 6.3, 7.7], [-0.0, 1.13, 7.47], [-0.0, 0.0, 8.94], [1.54, 3.29, 8.97], [-4.62, 6.52, 10.54], [-0.0, 1.08, 10.52], [-0.0, 0.0, 12.06], [1.54, 3.27, 12.06], [-4.61, 6.53, 13.6], [0.0, 1.09, 13.6], [-6.15, 4.35, 15.13], [1.54, 3.26, 15.13], [1.54, 2.18, 16.67], [0.0, 1.09, 16.67], [-6.15, 4.35, 18.21], [1.54, 3.26, 18.21], [-4.62, 6.52, 19.74], [-0.0, 1.08, 19.76], [3.07, 4.34, 21.29], [1.53, 3.26, 21.28], [1.5, 2.16, 22.81], [-0.01, 1.05, 22.86], [-3.09, 8.54, 24.37], [1.5, 3.17, 24.42], [-1.54, 1.95, 7.7], [-0.0, 5.48, 7.47], [-0.0, 4.35, 8.94], [-1.54, 3.29, 8.97], [-1.54, 2.17, 10.54], [-0.0, 5.43, 10.52], [-0.0, 4.35, 12.06], [-1.54, 3.27, 12.06], [-1.54, 2.18, 13.6], [0.0, 5.44, 13.6], [0.0, 4.35, 15.13], [-1.54, 3.26, 15.13], [-1.54, 2.18, 16.67], [0.0, 5.44, 16.67], [0.0, 4.35, 18.21], [-1.54, 3.26, 18.21], [-1.53, 2.18, 19.75], [0.0, 5.44, 19.74], [0.01, 4.36, 21.27], [-1.52, 3.27, 21.29], [-1.52, 2.21, 22.86], [0.04, 5.46, 22.8], [-0.0, 4.43, 24.37], [-1.55, 3.44, 24.33], [1.72, 4.14, 47.34], [-0.6, 4.13, 47.34], [-1.35, 3.06, 45.41], [-0.6, 0.86, 45.41], [1.72, 4.14, 43.47], [-0.6, 4.13, 43.47], [-1.36, 3.06, 41.53], [-0.6, 0.86, 41.53], [1.72, 4.14, 39.59], [-0.6, 4.12, 39.59], [-1.36, 3.06, 37.64], [-0.6, 0.86, 37.64], [1.72, 4.14, 35.7], [-0.6, 4.12, 35.7], [-1.36, 3.06, 33.76], [-0.6, 0.86, 33.76], [1.72, 4.14, 31.81], [-0.6, 4.12, 31.81], [-1.34, 3.07, 29.87], [-0.61, 0.89, 29.94], [1.74, 4.19, 28.02], [-0.65, 4.07, 27.87], [-1.59, 2.78, 26.07], [-0.22, 0.97, 26.31], [2.24, 4.88, 48.53], [-1.12, 3.4, 48.53], [-1.36, 6.32, 47.34], [-3.67, 6.31, 47.34], [-4.43, 5.24, 45.41], [-3.68, 3.04, 45.41], [-1.36, 6.32, 43.47], [-3.68, 6.3, 43.47], [-4.43, 5.23, 41.53], [-3.68, 3.04, 41.53], [-1.36, 6.32, 39.59], [-3.68, 6.3, 39.59], [-4.43, 5.23, 37.64], [-3.68, 3.04, 37.64], [-1.36, 6.32, 35.7], [-3.68, 6.3, 35.7], [-4.43, 5.23, 33.76], [-3.68, 3.04, 33.76], [-1.36, 6.32, 31.81], [-3.68, 6.3, 31.81], [-4.45, 5.22, 29.84], [-3.65, 3.04, 29.84], [-1.39, 6.25, 27.95], [-3.65, 6.39, 27.97], [-4.24, 6.11, 25.73], [-0.71, 6.41, 25.75], [-0.84, 7.06, 48.53], [-4.2, 5.57, 48.53]], "relaxed_positions_A": [[-1.54, 6.3, 7.7], [-3.08, 5.48, 7.47], [-3.08, 4.35, 8.94], [-4.62, 3.29, 8.97], [-1.54, 6.52, 10.54], [-3.08, 5.43, 10.52], [-3.08, 4.35, 12.06], [-4.62, 3.27, 12.06], [-1.54, 6.53, 13.6], [-3.08, 5.44, 13.6], [-3.08, 4.35, 15.13], [-1.54, 7.61, 15.13], [-1.54, 6.53, 16.67], [-3.08, 5.44, 16.67], [-3.08, 4.35, 18.21], [-1.54, 7.61, 18.21], [-1.54, 6.53, 19.74], [-3.08, 5.44, 19.74], [-3.07, 4.35, 21.27], [-4.61, 3.26, 21.28], [-1.52, 6.51, 22.8], [-3.09, 5.48, 22.76], [-3.16, 4.45, 24.31], [-1.48, 7.53, 24.37], [-4.62, 6.3, 7.7], [-0.0, 1.13, 7.47], [-0.0, 0.0, 8.94], [1.54, 3.29, 8.97], [-4.62, 6.52, 10.54], [-0.0, 1.08, 10.52], [-0.0, 0.0, 12.06], [1.54, 3.27, 12.06], [-4.61, 6.53, 13.6], [0.0, 1.09, 13.6], [-6.15, 4.35, 15.13], [1.54, 3.26, 15.13], [1.54, 2.18, 16.67], [0.0, 1.09, 16.67], [-6.15, 4.35, 18.21], [1.54, 3.26, 18.21], [-4.62, 6.52, 19.75], [-0.0, 1.08, 19.76], [3.06, 4.34, 21.3], [1.52, 3.25, 21.29], [1.5, 2.16, 22.82], [-0.01, 1.04, 22.87], [-3.1, 8.55, 24.39], [1.5, 3.16, 24.43], [-1.54, 1.95, 7.7], [-0.0, 5.48, 7.47], [-0.0, 4.35, 8.94], [-1.54, 3.29, 8.97], [-1.54, 2.17, 10.54], [-0.0, 5.43, 10.52], [-0.0, 4.35, 12.06], [-1.54, 3.27, 12.06], [-1.54, 2.18, 13.6], [0.0, 5.44, 13.6], [0.0, 4.35, 15.13], [-1.54, 3.26, 15.13], [-1.54, 2.18, 16.67], [0.0, 5.44, 16.67], [0.0, 4.35, 18.21], [-1.54, 3.26, 18.21], [-1.54, 2.18, 19.76], [0.0, 5.44, 19.75], [0.01, 4.36, 21.28], [-1.53, 3.27, 21.3], [-1.53, 2.21, 22.87], [0.04, 5.45, 22.81], [-0.01, 4.43, 24.4], [-1.56, 3.44, 24.34], [1.74, 4.16, 47.38], [-0.57, 4.15, 47.38], [-1.33, 3.08, 45.44], [-0.57, 0.88, 45.44], [1.75, 4.16, 43.51], [-0.57, 4.14, 43.5], [-1.33, 3.07, 41.57], [-0.57, 0.88, 41.57], [1.75, 4.16, 39.62], [-0.57, 4.14, 39.62], [-1.33, 3.07, 37.68], [-0.57, 0.88, 37.68], [1.75, 4.16, 35.74], [-0.57, 4.14, 35.74], [-1.33, 3.07, 33.79], [-0.57, 0.88, 33.79], [1.75, 4.16, 31.85], [-0.57, 4.14, 31.85], [-1.29, 3.09, 29.9], [-0.6, 0.9, 29.96], [1.75, 4.2, 28.04], [-0.64, 4.09, 27.87], [-1.6, 2.76, 26.1], [-0.19, 0.98, 26.34], [2.26, 4.9, 48.57], [-1.1, 3.41, 48.57], [-1.33, 6.34, 47.38], [-3.65, 6.32, 47.38], [-4.4, 5.25, 45.44], [-3.65, 3.05, 45.44], [-1.33, 6.33, 43.51], [-3.65, 6.32, 43.5], [-4.41, 5.25, 41.57], [-3.65, 3.05, 41.57], [-1.33, 6.33, 39.62], [-3.65, 6.31, 39.62], [-4.41, 5.25, 37.68], [-3.65, 3.05, 37.68], [-1.33, 6.33, 35.74], [-3.65, 6.31, 35.74], [-4.41, 5.25, 33.79], [-3.65, 3.05, 33.79], [-1.33, 6.33, 31.85], [-3.65, 6.31, 31.85], [-4.44, 5.23, 29.88], [-3.61, 3.05, 29.89], [-1.37, 6.29, 28.0], [-3.63, 6.39, 28.0], [-4.23, 6.12, 25.77], [-0.73, 6.41, 25.78], [-0.81, 7.07, 48.57], [-4.17, 5.59, 48.57]], "largest_force_eV_per_A": 0.027}, "notes_on_the_results": {"warnings": ["Alone, the slab of SiC has states deep in its gap, as a face that isn't fully reconstructed does. Its bare levels, the dipole and the work may therefore be far from a real surface's, and so may the line-up where the crystals hardly bond.", "Alone, the slab of Si has states deep in its gap, as a face that isn't fully reconstructed does. Its bare levels, the dipole and the work may therefore be far from a real surface's, and so may the line-up where the crystals hardly bond."]}, "run_times": ["structure search with the learned potential PET-MAD and D3 (124 atoms): 251 s on 16 vCPUs (AMD EPYC).", "r²SCAN+rVV10 potentials and edges of a bulk crystal in our DFT code, 2 runs (2 atoms): 5 to 6 s each on 16 vCPUs (Intel Xeon).", "HSE06 band edges of a bulk crystal in our DFT code, 2 runs (2 atoms): 6 to 8 s each on 16 vCPUs (Intel Xeon).", "r²SCAN+rVV10 relaxation of a slab in our DFT code, 3 runs (52 to 124 atoms): 30 to 156 s each on 16 vCPUs (AMD EPYC, Intel Xeon).", "r²SCAN+rVV10 single point of a slab in our DFT code, 3 runs (52 to 124 atoms): 18 to 64 s each on 16 vCPUs (AMD EPYC)."]}